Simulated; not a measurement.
{"material": "P6₃/mmc MoSe₂(0001) on I-42m Ag₂ZnSnS₄(001)", "family": "junctions of semiconductors and insulators", "design": {"substrate": "Ag2ZnSnS4", "film": "MoSe2", "fit": 1}, "method": "One abrupt interface between two stoichiometric slabs in vacuum, at 0 K, with the film strained to the substrate. Indices are on the axes of each space group's standard setting. Each crystal was relaxed beforehand in r²SCAN+rVV10 in VASP. The learned potential PET-MAD ranked its faces and endings, and with D3 chose the arrangement, and but for magnetic metals and some other magnets set the film's thinning and inner displacements and each slab's far face, which DFT holds as they are. r²SCAN+rVV10 in our DFT code (PAW, 480 eV, dipole correction) relaxed up to 6 Å on each side of the interface, and the same atoms of each slab alone, for up to three pairs of endings. The values are those of the pair with the highest work of separation less the cost of its two cuts, which is the potential's less what the bare slabs gain in DFT. Band edges are those of the unstrained bulk crystals in HSE06, plus any spin–orbit shift from r²SCAN in VASP, lined up by the atoms' potentials in each slab's middle, and followed to the interface along any field there.", "check_against_measurements": {"summary": "The valence offsets were compared with published measurements on 103 pairs, whatever face was measured, and the conduction offsets on 40, many of them derived from measured gaps. They were 0.91 and 0.93 eV off (root mean square). Half of the valence offsets were within 0.38 eV, but 19 missed by over 1 eV, and the worst by 3.9 eV. Sorted afterwards, those with a face that is said to be made neutral by a partly filled plane, or with a warning of a field, did no better than predicting no change, and those with a gap of over 6 eV were about 1.2 eV off. The work and the dipole are unchecked. About a fifth of the library was added after this comparison: most of its magnets, ordered alloys and semimetals, every crystal of over 24 atoms, and those with Pr, Nd or a noble gas.", "properties": {"valence offset": {"bar": "missed, with a mean error in a change of 0.92 eV, against a bar of 0.35 and 1.76 for predicting no change", "least_change_taken_as_resolved": "0.95 eV"}, "conduction offset": {"bar": "missed, with a mean error in a change of 0.70 eV, against a bar of 0.35 and 1.42 for predicting no change", "least_change_taken_as_resolved": "0.95 eV"}}}, "warnings": ["Nothing tests how far the two crystals would react in time, or whether this interface could be grown. Other faces, endings or oxygen contents can give very different values."], "caution": "Some of these results are doubtful; see the notes after them.", "substrate": {"formula": "Ag2ZnSnS4", "space_group": "I-42m", "lattice_lengths_A": [5.451, 5.451, 12.152], "face": "(001)", "cells_in_the_ending": 1, "outer_planes_before_relaxing": "Ag, S₂ at 1.6 Å (the cut goes through a plane of Ag₂, and leaves it partly filled, with Ag)", "on_the_relaxed_bare_face": "each element's outermost atom lies at a depth of 0.0 Å for Ag, 0.4 Å for S, 1.8 Å for Zn and 1.9 Å for Sn", "hse06_gap_eV": 1.32, "r2scan_rvv10_gap_without_spin_orbit_coupling_eV": 0.64, "spin_orbit_coupling_included": true, "bare_ionisation_energy_eV": 5.62, "bare_electron_affinity_eV": 4.3}, "film": {"formula": "MoSe2", "space_group": "P6_3/mmc", "lattice_lengths_A": [3.31, 3.31, 13.126], "face": "(0001)", "cells_in_the_ending": 1, "outer_planes_before_relaxing": "Se, Mo at 1.7 Å", "on_the_relaxed_bare_face": "each element's outermost atom lies at a depth of 0.0 Å for Se and 1.7 Å for Mo", "note": "The lattice lengths are the unstrained crystal's, and the bare levels the strained film's.", "hse06_gap_eV": 1.4, "r2scan_rvv10_gap_without_spin_orbit_coupling_eV": 1.0, "spin_orbit_coupling_included": true, "bare_ionisation_energy_eV": 5.25, "bare_electron_affinity_eV": 3.85}, "fit": "10 cells of MoSe₂(0001) on 3 of Ag₂ZnSnS₄(001), with [1-100] along [100], in 89.1 Å² and 216 atoms; the film is strained by −1.2% and −4.9% in the plane and +1.9% along its normal", "values": {"valence_offset_eV": -0.1, "conduction_offset_eV": -0.02, "work_of_separation_J_per_m2": 0.41, "shortest_distance_across_A": 2.72, "interface_dipole_eV": -0.47, "alignment": "between types I and II, as the two conduction edges are nearly level"}, "standard_errors": {}, "definitions": {"valence_offset_eV": "The film's valence edge less the substrate's.", "conduction_offset_eV": "The film's conduction edge less the substrate's.", "work_of_separation_J_per_m2": "The energy to part the interface into two relaxed slabs, with the film still strained.", "shortest_distance_across_A": "The shortest distance between an atom of the substrate and one of the film.", "interface_dipole_eV": "How far joining raises the film's levels against the substrate's, from where a common vacuum level puts them."}, "search": ["the learned potential PET-MAD, with D3's dispersion, relaxed 32 placings, and has a work of separation of 0.47 J/m² for this one", "Ag₂ZnSnS₄ ends, before relaxing and in one cell of its face, in Ag, S₂ at 1.6 Å (the cut goes through a plane of Ag₂, and leaves it partly filled, with Ag)", "MoSe₂ ends, before relaxing and in one cell of its face, in Se, Mo at 1.7 Å"], "other_endings": [], "bonding": "shortest distance across 2.72 Å (Se–Ag, the film's atom first); contacts within 1.17 times their covalent radii and 0.7 Å of both atoms' shortest: Se–Ag 3.4 per nm² at 2.72–2.93 Å", "structure": {"cell_A": [[5.451, 0.0, 0.0], [0.0, 16.352, 0.0], [0.0, 0.0, 61.44]], "symbols": "Ag S S Zn Sn S S Ag Ag S S Zn Sn S S Ag Ag S S Zn Sn S S Ag Ag S S Zn Sn S S Ag Ag S S Zn Sn S S Ag Ag S S Zn Sn S S Ag Ag S S Zn Sn S S Ag Ag S S Zn Sn S S Ag Ag S S Zn Sn S S Ag Ag S S Zn Sn S S Ag Ag S S Zn Sn S S Ag Ag S S Zn Sn S S Ag Se Mo Se Se Mo Se Se Mo Se Se Mo Se Se Mo Se Se Mo Se Se Mo Se Se Mo Se Se Mo Se Se Mo Se Se Mo Se Se Mo Se Se Mo Se Se Mo Se Se Mo Se Se Mo Se Se Mo Se Se Mo Se Se Mo Se Se Mo Se Se Mo Se Se Mo Se Se Mo Se Se Mo Se Se Mo Se Se Mo Se Se Mo Se Se Mo Se Se Mo Se Se Mo Se Se Mo Se Se Mo Se Se Mo Se Se Mo Se Se Mo Se Se Mo Se Se Mo Se Se Mo Se Se Mo Se Se Mo Se", "substrate_atoms": 96, "positions_from_the_learned_potential_A": [[2.72, 0.0, 6.53], [1.13, 1.62, 6.95], [4.31, 3.84, 6.94], [2.72, 2.73, 8.33], [5.45, 0.0, 8.39], [4.03, 1.4, 9.78], [1.42, 4.07, 9.78], [0.0, 2.73, 11.42], [2.73, 0.0, 11.42], [4.12, 4.12, 13.06], [1.33, 1.33, 13.06], [0.0, 0.0, 14.46], [2.73, 2.73, 14.46], [1.33, 4.12, 15.86], [4.12, 1.33, 15.86], [2.73, 0.0, 17.5], [0.0, 2.73, 17.5], [1.4, 1.4, 19.14], [4.05, 4.05, 19.14], [2.73, 2.73, 20.54], [0.0, 0.0, 20.54], [4.05, 1.4, 21.94], [1.4, 4.05, 21.94], [0.0, 2.73, 23.57], [2.73, 0.0, 23.57], [4.14, 4.1, 25.21], [1.29, 1.32, 25.21], [5.43, 16.34, 26.65], [2.72, 2.71, 26.6], [1.55, 4.3, 28.0], [3.91, 1.14, 28.02], [5.41, 2.76, 28.88], [2.72, 5.46, 6.53], [1.13, 7.08, 6.95], [4.31, 9.29, 6.94], [2.72, 8.18, 8.33], [5.45, 5.45, 8.39], [4.03, 6.85, 9.78], [1.42, 9.52, 9.78], [0.0, 8.18, 11.42], [2.73, 5.45, 11.42], [4.12, 9.57, 13.06], [1.33, 6.78, 13.06], [0.0, 5.45, 14.46], [2.73, 8.18, 14.46], [1.33, 9.57, 15.86], [4.12, 6.78, 15.86], [2.73, 5.45, 17.5], [0.0, 8.18, 17.5], [1.4, 6.85, 19.14], [4.05, 9.5, 19.14], [2.73, 8.18, 20.54], [0.0, 5.45, 20.54], [4.05, 6.85, 21.94], [1.4, 9.5, 21.94], [0.0, 8.18, 23.57], [2.73, 5.45, 23.57], [4.13, 9.55, 25.21], [1.29, 6.77, 25.21], [5.44, 5.44, 26.65], [2.71, 8.16, 26.6], [1.52, 9.74, 28.03], [3.89, 6.59, 28.02], [0.02, 8.13, 28.92], [2.72, 10.91, 6.53], [1.13, 12.53, 6.95], [4.31, 14.74, 6.94], [2.72, 13.63, 8.33], [5.45, 10.91, 8.39], [4.03, 12.3, 9.78], [1.42, 14.97, 9.78], [0.0, 13.63, 11.42], [2.73, 10.9, 11.42], [4.12, 15.02, 13.06], [1.33, 12.23, 13.06], [0.0, 10.9, 14.46], [2.73, 13.63, 14.46], [1.33, 15.02, 15.86], [4.12, 12.23, 15.86], [2.73, 10.9, 17.5], [0.0, 13.63, 17.5], [1.4, 12.3, 19.14], [4.05, 14.96, 19.14], [2.73, 13.63, 20.54], [0.0, 10.9, 20.54], [4.05, 12.3, 21.94], [1.4, 14.96, 21.94], [0.0, 13.63, 23.57], [2.73, 10.9, 23.57], [4.14, 15.0, 25.21], [1.29, 12.22, 25.21], [5.44, 10.88, 26.65], [2.71, 13.61, 26.59], [1.53, 15.21, 28.0], [3.89, 12.02, 28.0], [5.44, 13.61, 28.83], [1.66, 13.44, 54.91], [2.56, 11.8, 53.22], [1.66, 13.44, 51.53], [2.6, 11.8, 48.22], [1.71, 13.44, 46.53], [2.6, 11.8, 44.84], [1.69, 13.43, 41.54], [2.59, 11.8, 39.85], [1.69, 13.43, 38.16], [2.64, 11.8, 34.86], [1.76, 13.44, 33.18], [2.64, 11.8, 31.48], [1.66, 0.36, 54.91], [2.56, 15.08, 53.22], [1.66, 0.36, 51.53], [2.6, 15.07, 48.22], [1.71, 0.36, 46.53], [2.6, 15.07, 44.84], [1.69, 0.35, 41.54], [2.59, 15.07, 39.85], [1.69, 0.35, 38.16], [2.64, 15.08, 34.86], [1.75, 0.36, 33.17], [2.65, 15.08, 31.49], [4.39, 15.08, 54.91], [5.28, 13.44, 53.22], [4.39, 15.07, 51.53], [5.33, 13.44, 48.22], [4.43, 15.07, 46.53], [5.33, 13.44, 44.84], [4.42, 15.07, 41.54], [5.31, 13.43, 39.85], [4.42, 15.07, 38.16], [5.37, 13.44, 34.86], [4.47, 15.08, 33.18], [5.37, 13.44, 31.52], [1.66, 3.63, 54.91], [2.56, 1.99, 53.22], [1.66, 3.63, 51.53], [2.6, 1.99, 48.22], [1.71, 3.63, 46.53], [2.6, 1.99, 44.84], [1.69, 3.62, 41.54], [2.59, 1.99, 39.85], [1.69, 3.62, 38.16], [2.64, 2.0, 34.86], [1.75, 3.63, 33.17], [2.64, 1.99, 31.48], [4.39, 1.99, 54.91], [5.28, 0.36, 53.22], [4.39, 1.99, 51.53], [5.33, 0.35, 48.22], [4.43, 1.99, 46.53], [5.33, 0.36, 44.84], [4.42, 1.99, 41.54], [5.31, 0.35, 39.85], [4.42, 1.99, 38.16], [5.37, 0.36, 34.86], [4.47, 1.99, 33.17], [5.37, 0.35, 31.48], [1.66, 6.9, 54.91], [2.56, 5.26, 53.22], [1.66, 6.9, 51.53], [2.6, 5.26, 48.22], [1.71, 6.9, 46.53], [2.6, 5.26, 44.84], [1.69, 6.89, 41.54], [2.59, 5.26, 39.85], [1.69, 6.89, 38.16], [2.64, 5.26, 34.86], [1.76, 6.9, 33.17], [2.64, 5.26, 31.47], [4.39, 5.27, 54.91], [5.28, 3.63, 53.22], [4.39, 5.26, 51.53], [5.33, 3.63, 48.22], [4.43, 5.26, 46.53], [5.33, 3.63, 44.84], [4.42, 5.26, 41.54], [5.31, 3.62, 39.85], [4.42, 5.26, 38.16], [5.36, 3.63, 34.85], [4.47, 5.27, 33.17], [5.36, 3.63, 31.5], [1.66, 10.17, 54.91], [2.56, 8.53, 53.22], [1.66, 10.17, 51.53], [2.6, 8.53, 48.22], [1.71, 10.17, 46.53], [2.6, 8.53, 44.84], [1.69, 10.16, 41.54], [2.59, 8.53, 39.85], [1.69, 10.16, 38.16], [2.64, 8.54, 34.85], [1.75, 10.17, 33.17], [2.65, 8.53, 31.47], [4.39, 8.54, 54.91], [5.28, 6.9, 53.22], [4.39, 8.53, 51.53], [5.33, 6.9, 48.22], [4.43, 8.53, 46.53], [5.33, 6.9, 44.84], [4.42, 8.53, 41.54], [5.31, 6.89, 39.85], [4.42, 8.53, 38.16], [5.37, 6.9, 34.85], [4.48, 8.54, 33.17], [5.38, 6.9, 31.49], [4.39, 11.81, 54.91], [5.28, 10.17, 53.22], [4.39, 11.8, 51.53], [5.33, 10.17, 48.22], [4.43, 11.8, 46.53], [5.33, 10.17, 44.84], [4.42, 11.8, 41.54], [5.31, 10.16, 39.85], [4.42, 11.8, 38.16], [5.37, 10.17, 34.85], [4.47, 11.8, 33.17], [5.37, 10.17, 31.47]], "relaxed_positions_A": [[2.72, 0.0, 6.53], [1.13, 1.62, 6.95], [4.31, 3.84, 6.94], [2.72, 2.73, 8.33], [5.45, 0.0, 8.39], [4.03, 1.4, 9.78], [1.42, 4.07, 9.78], [0.0, 2.73, 11.42], [2.73, 0.0, 11.42], [4.12, 4.12, 13.06], [1.33, 1.33, 13.06], [0.0, 0.0, 14.46], [2.73, 2.73, 14.46], [1.33, 4.12, 15.86], [4.12, 1.33, 15.86], [2.73, 0.0, 17.5], [0.0, 2.73, 17.5], [1.4, 1.4, 19.14], [4.05, 4.05, 19.14], [2.73, 2.73, 20.54], [0.0, 0.0, 20.54], [4.05, 1.4, 21.94], [1.4, 4.05, 21.94], [0.0, 2.73, 23.57], [2.73, 0.0, 23.57], [4.14, 4.1, 25.22], [1.29, 1.33, 25.22], [5.44, 16.35, 26.65], [2.72, 2.71, 26.6], [1.57, 4.31, 28.02], [3.89, 1.13, 28.04], [5.42, 2.75, 28.81], [2.72, 5.46, 6.53], [1.13, 7.08, 6.95], [4.31, 9.29, 6.94], [2.72, 8.18, 8.33], [5.45, 5.45, 8.39], [4.03, 6.85, 9.78], [1.42, 9.52, 9.78], [0.0, 8.18, 11.42], [2.73, 5.45, 11.42], [4.12, 9.57, 13.06], [1.33, 6.78, 13.06], [0.0, 5.45, 14.46], [2.73, 8.18, 14.46], [1.33, 9.57, 15.86], [4.12, 6.78, 15.86], [2.73, 5.45, 17.5], [0.0, 8.18, 17.5], [1.4, 6.85, 19.14], [4.05, 9.5, 19.14], [2.73, 8.18, 20.54], [0.0, 5.45, 20.54], [4.05, 6.85, 21.94], [1.4, 9.5, 21.94], [0.0, 8.18, 23.57], [2.73, 5.45, 23.57], [4.14, 9.55, 25.22], [1.29, 6.78, 25.22], [5.44, 5.44, 26.66], [2.72, 8.17, 26.6], [1.55, 9.76, 28.05], [3.88, 6.58, 28.04], [0.03, 8.14, 28.82], [2.72, 10.91, 6.53], [1.13, 12.53, 6.95], [4.31, 14.74, 6.94], [2.72, 13.63, 8.33], [5.45, 10.91, 8.39], [4.03, 12.3, 9.78], [1.42, 14.97, 9.78], [0.0, 13.63, 11.42], [2.73, 10.9, 11.42], [4.12, 15.02, 13.06], [1.33, 12.23, 13.06], [0.0, 10.9, 14.46], [2.73, 13.63, 14.46], [1.33, 15.02, 15.86], [4.12, 12.23, 15.86], [2.73, 10.9, 17.5], [0.0, 13.63, 17.5], [1.4, 12.3, 19.14], [4.05, 14.96, 19.14], [2.73, 13.63, 20.54], [0.0, 10.9, 20.54], [4.05, 12.3, 21.94], [1.4, 14.96, 21.94], [0.0, 13.63, 23.57], [2.73, 10.9, 23.57], [4.14, 15.01, 25.21], [1.29, 12.22, 25.21], [5.45, 10.88, 26.65], [2.72, 13.62, 26.58], [1.54, 15.21, 28.01], [3.88, 12.02, 28.01], [5.44, 13.61, 28.81], [1.77, 13.44, 54.85], [2.66, 11.81, 53.16], [1.77, 13.44, 51.48], [2.7, 11.8, 48.17], [1.81, 13.44, 46.48], [2.7, 11.81, 44.78], [1.79, 13.44, 41.49], [2.69, 11.8, 39.79], [1.79, 13.44, 38.1], [2.63, 11.8, 34.87], [1.75, 13.44, 33.19], [2.63, 11.81, 31.48], [1.77, 0.36, 54.85], [2.66, 15.08, 53.16], [1.77, 0.36, 51.48], [2.7, 15.07, 48.17], [1.81, 0.36, 46.48], [2.7, 15.08, 44.78], [1.79, 0.36, 41.49], [2.69, 15.07, 39.79], [1.79, 0.36, 38.1], [2.64, 15.08, 34.88], [1.74, 0.36, 33.18], [2.64, 15.07, 31.49], [4.49, 15.08, 54.85], [5.38, 13.44, 53.16], [4.49, 15.08, 51.48], [5.43, 13.44, 48.17], [4.53, 15.07, 46.48], [5.43, 13.44, 44.78], [4.52, 15.07, 41.49], [5.41, 13.44, 39.79], [4.52, 15.07, 38.1], [5.36, 13.44, 34.87], [4.47, 15.08, 33.19], [5.36, 13.45, 31.52], [1.77, 3.63, 54.85], [2.66, 2.0, 53.16], [1.77, 3.63, 51.48], [2.7, 1.99, 48.17], [1.81, 3.63, 46.48], [2.7, 1.99, 44.78], [1.79, 3.63, 41.49], [2.69, 1.99, 39.79], [1.79, 3.63, 38.1], [2.63, 2.0, 34.86], [1.74, 3.63, 33.17], [2.63, 1.99, 31.47], [4.49, 2.0, 54.85], [5.38, 0.36, 53.16], [4.49, 2.0, 51.48], [5.43, 0.36, 48.17], [4.53, 1.99, 46.48], [5.43, 0.36, 44.78], [4.52, 1.99, 41.49], [5.41, 0.36, 39.79], [4.52, 1.99, 38.1], [5.36, 0.37, 34.88], [4.46, 1.99, 33.17], [5.36, 0.35, 31.48], [1.77, 6.9, 54.85], [2.66, 5.27, 53.16], [1.77, 6.9, 51.48], [2.7, 5.26, 48.17], [1.81, 6.9, 46.48], [2.7, 5.26, 44.78], [1.79, 6.9, 41.49], [2.69, 5.26, 39.79], [1.79, 6.9, 38.1], [2.64, 5.26, 34.87], [1.75, 6.9, 33.17], [2.63, 5.27, 31.47], [4.49, 5.27, 54.85], [5.38, 3.63, 53.16], [4.49, 5.27, 51.48], [5.43, 3.63, 48.17], [4.53, 5.26, 46.48], [5.43, 3.63, 44.78], [4.52, 5.26, 41.49], [5.41, 3.63, 39.79], [4.52, 5.26, 38.1], [5.36, 3.63, 34.86], [4.46, 5.27, 33.17], [5.35, 3.62, 31.49], [1.77, 10.17, 54.85], [2.66, 8.54, 53.16], [1.77, 10.17, 51.48], [2.7, 8.53, 48.17], [1.81, 10.17, 46.48], [2.7, 8.53, 44.78], [1.79, 10.17, 41.49], [2.69, 8.53, 39.79], [1.79, 10.17, 38.1], [2.64, 8.54, 34.86], [1.74, 10.17, 33.17], [2.64, 8.53, 31.47], [4.49, 8.54, 54.85], [5.38, 6.9, 53.16], [4.49, 8.54, 51.48], [5.43, 6.9, 48.17], [4.53, 8.53, 46.48], [5.43, 6.9, 44.78], [4.52, 8.53, 41.49], [5.41, 6.9, 39.79], [4.52, 8.53, 38.1], [5.36, 6.9, 34.86], [4.47, 8.54, 33.17], [5.37, 6.9, 31.48], [4.49, 11.81, 54.85], [5.38, 10.17, 53.16], [4.49, 11.81, 51.48], [5.43, 10.17, 48.17], [4.53, 11.8, 46.48], [5.43, 10.17, 44.78], [4.52, 11.8, 41.49], [5.41, 10.17, 39.79], [4.52, 11.8, 38.1], [5.36, 10.17, 34.87], [4.46, 11.8, 33.18], [5.36, 10.17, 31.47]], "largest_force_eV_per_A": 0.039}, "notes_on_the_results": {"known_limit": "Our DFT code often warns that a k-mesh, which is shifted off Γ, lacks the crystal's symmetry. For 107 bulk crystals with that warning, the HSE06 gaps were within 0.1 eV of VASP's. Its effect on the slabs is untested. ", "warnings": ["Ag₂ZnSnS₄'s bare levels, and so the dipole, are those of its partly filled plane, and may be far from a real surface's. So may the line-up, where the crystals hardly bond."]}, "run_times": ["structure search with the learned potential PET-MAD and D3 (216 atoms): 239 s on 16 vCPUs (Intel Xeon).", "r²SCAN+rVV10 potentials and edges of a bulk crystal in our DFT code, 2 runs (6 to 8 atoms): 5 s each on 16 vCPUs (AMD EPYC).", "HSE06 band edges of a bulk crystal in our DFT code, 2 runs (6 to 8 atoms): 9 to 12 s each on 16 vCPUs (AMD EPYC).", "r²SCAN+rVV10 relaxation of a slab in our DFT code, 3 runs (96 to 216 atoms): 65 to 997 s each on 16 vCPUs (AMD EPYC).", "r²SCAN+rVV10 single point of a slab in our DFT code, 3 runs (96 to 216 atoms): 105 to 545 s each on 16 vCPUs (AMD EPYC, Intel Xeon)."]}